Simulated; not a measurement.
{"film": "amorphous In–Sn–Zn oxide (In:Sn:Zn = 3:1:2)", "defect": "an oxygen vacancy", "series": "Oxygen vacancies in amorphous In–Sn–Zn oxide (In:Sn:Zn = 3:1:2), from site to site", "method": "Plane-wave PAW DFT in our DFT code, at the one k-point (¼, ¼, ¼) and at the film's own fixed lattice. r²SCAN found the structures, with the middle of a smooth cutoff at 330 eV in the searches and then at 540 eV. HSE06, DD-PBE0 and HISS are single points at those structures, at 510 eV. DD-PBE0 has 1/ε∞ = 0.251 of exact exchange, by the film's calculated ε∞, and HISS is a double range-separated hybrid. An even number of electrons was relaxed without spin, and then tested for a lower magnetic state in r²SCAN, but in the hybrids only at saddles with a narrow gap. \"HSE06, relaxed\" is no single point, but has each structure converged again in HSE06. At each charge DFT relaxed starting structures about the site, and for a full shell that stayed there a learned potential proposed more. The lowest form at the site was taken, which needn't be the lowest in the cell. Where hops were searched, it then settled, step by step, into any lower minimum that it reaches with its electrons kept, either over less than 0.2 eV or, if that minimum is no hop away, by a way no higher than its lowest hop. Values are for the settled form unless they say otherwise. A vacancy lies at that O site of the perfect film which is left over when all O are matched to those by the least movement, so it can move while trapped electrons stay on some of the same metals. An ionised one often settles at another site, and its main level then includes that move. Annealing, which wasn't done, would let an ionised one find lower sites and the glass close up further about it, and so raise its levels. Where no other start held two electrons, some moved metals or an O by 1 to 3 Å to make room for them, and how fast such a form arises is unknown. A hop moves an O or H by over 1.5 Å to another site, or changes what an H is bonded to. It keeps any trapped electrons at every minimum and saddle on its way, and in r²SCAN has a barrier back of at least 0.15 eV. Its barrier is r²SCAN's highest saddle over the start, with no zero-point energy or correction for images. Where it has several, those within 0.1 eV of that one were tested too, and some lower ones, as where its prefactor is large. Its rate adds the waiting time over any of them that lengthens the wait by a quarter or more in some method. An untested one may still be the slowest. A rate is along that one way, and counts no time in any minimum but the start. A hop's end may fall further. A single hop may be undone, so these aren't the activation energies of diffusion. Climbing-image nudged elastic bands (NEBs) ran towards the likeliest neighbouring minima. A saddle was sought at each hump, and any that converged was relaxed down both sides, until saddles, or NEBs with no hump, joined the two ends, or a few rounds had run. The lowest hops found are given, with each sort of end in turn. Rates are from harmonic transition-state theory with quantum modes and no thermal expansion, times Skodje and Truhlar's tunnelling factor for a parabolic barrier. A prefactor is one saddle's rate divided by exp(−barrier/kT), so it includes the zero-point energy, which the barrier leaves out. Every method's rate has r²SCAN's prefactor, in which any other mode within 15 cm⁻¹ of zero counts as 15. The modes are the whole cell's, at the lower cutoff. Structures and charges are r²SCAN's. A metal counts as bonded to O and to H within 2.65 and 2.45 Å for In, 2.6 and 2.35 Å for Sn and 2.5 and 2.25 Å for Zn. A bond to O is broken or made if it passes that by 0.15 Å on both sides. Coordinates are in Å from the O, the vacant site, the H or the middle of two H.", "film's_making": "The film is modelled by 6 cubic and periodic cells of 145 atoms, with no surface and no hydrogen of their own. They're fully oxidised (In at +3, Sn at +4, Zn at +2), so no cation dopes them, and they have no carriers. A learned potential cooled each from a melt, at 30 K/ps from 1,900 to 700 K, at no pressure. Its cations began mixed at random, and cells so small can't show whether they would separate. r²SCAN relaxed the cells to zero pressure, though a cube keeps a shear stress, mostly of 1 to 2 GPa, and aged them: it put a vacancy (neutral, and +2) or a proton at each O, or a hydride beside each metal atom, relaxed, undid that and relaxed again, and kept forms that were over 0.04 eV lower with no O–O or metal–metal bond. A wider search can still find lower ones. A sputtered or ALD film isn't made so, and its structure may differ.", "known_errors": "A random sample of defects was repeated, across some tens of amorphous oxides of In or Sn with various other cations. At the same structures, 55 r²SCAN barriers differed in VASP by 0.04 eV (root mean square; 5% of their mean). Against the RPA at the same structures, 227 barriers differed by 14% of their mean in r²SCAN, 8% in HSE06, 7% in DD-PBE0 and 18% in HISS (root mean squares). On average r²SCAN's were 7% lower, and HISS's 7% higher. The following tests are of the same methods in amorphous In–Ga–Zn oxides, and not in this film. At 34 sites r²SCAN's search was repeated with twice the effort and another seed. Of their 50 lowest barriers, 37 stayed within 0.05 eV. The rest moved by a median of 24%, and three several-fold, mostly as the defect began in another form. At the full cutoff and with opposite finite differences, 12 hops' r²SCAN prefactors moved by 0.08 of a decade (root mean square; 20%), but the harmonic approximation itself wasn't tested. Converged again in cells eight times as large, in r²SCAN at the lower cutoff, 61 barriers moved by 0.10 eV (root mean square; 12% of their mean), and most where the defect rearranges the film widely. Nine more had saddles whose filled level lay over r²SCAN's conduction edge or within 0.3 eV of it, and at least four of those ionised. Even with their electrons kept at the defect, the nine fell by 25% on average (17% in HSE06 at those structures), and two by over 75%. ", "lab_check": "Nothing that this method gives for defects in this film has been checked against measurements. Against six measured amorphous oxides with Sn or Mg, HSE06's gaps were on average 31% too narrow, and HISS's and DD-PBE0's 12 and 15% off (root mean squares). What follows is of the same method in oxides of In, Ga and Zn alone. We found no measured barrier or rate that is known to be this defect's, so these values are unchecked. Models of films' anneals and transistors' drift that were built on like calculations have missed their tests against measurements.", "cell": {"atoms": "In30 Sn10 Zn20 O85", "side_Å": 12.31, "film's_density_g/cm³": 6.55}, "site": "cell 6, site 86 (In3Sn), an O that was chosen at random, apart from its cell's others", "charges": [{"charge": "+2", "start": {"vacant_O_site_in_the_perfect_film,_which_isn't_the_chosen_one": {"its_metals_(and_how_many_O_each_has)": "In at 2.01 Å (6 O), In at 2.08 Å (5 O), In at 2.14 Å (5 O)", "Bader_charge_e": -1.25, "electron's_potential_energy_over_the_mean_at_O_eV": 0.1}}, "search": "19 relaxations at neighbouring places, 55 NEBs and 42 saddles", "hops": [{"hop": "the vacancy moves", "saddles_on_the_way": 1, "at_the_highest": "a rearrangement on the way", "film's_change": {"furthest_move": "O by 1.60 Å", "move_over_0.5_Å": "2 O", "bonds_broken": "2 In–O and 1 Zn–O", "bonds_made": "1 In–O"}, "saddle": {"its_unstable_mode_moves_most": "O", "moving_O's_metals": "In at 2.03 Å (5 O), In at 2.04 Å (5 O)", "atoms_within_3.5_Å_of_the_moving_O_xyz": "O 0.00 0.00 0.00; In -0.67 -0.14 -1.91; In 0.61 1.55 1.17; In 0.19 -1.58 2.21; O 1.71 -1.98 0.94; In 2.68 -0.05 -1.06; O 1.22 0.57 -2.67; O 0.47 -2.03 -2.32; O 2.89 0.66 0.98; O -1.68 -0.82 2.51; O -1.45 1.94 1.99; O -0.99 -2.87 0.87; O 0.70 0.59 3.13; O -0.13 2.91 -1.49; In 0.66 -3.16 -0.59; O -2.53 1.42 -1.59; In -2.94 1.51 0.47; Zn -2.69 -1.84 1.16", "imaginary_wavenumber_cm⁻¹": 107}, "end": {"metals_about_the_emptied_site": "In3Zn"}, "end_over_the_start_eV": {"r²SCAN": 0.11, "HSE06": -0.01, "DD-PBE0": -0.01, "HISS": -0.18, "HSE06, relaxed": 0.0}, "barrier_eV": {"r²SCAN": 0.42, "HSE06": 0.42, "DD-PBE0": 0.42, "HISS": 0.42, "HSE06, relaxed": 0.42}, "barrier's_range_across_methods": {"eV": 0.0, "percent_of_their_mean": 1}, "repeats": [{"method": "r²SCAN in VASP 6.6.1, with its usual PAW potentials (In_d, Sn_d, Zn, O and H), at 600 eV and at the same k-point and structures. Where a filled level lies within 0.5 eV of the conduction edge, the lower of a singlet and a triplet is taken. A charged cell's PBEsol start warns of BRMIX, as it begins from neutral atoms.", "barrier_eV": 0.42}], "zero-point_change_eV": -0.01, "rates": {"100 °C": {"prefactor_THz": 9.1, "log10_of_the_rate_per_second": {"r²SCAN": 7.3, "HSE06": 7.3, "DD-PBE0": 7.3, "HISS": 7.3, "HSE06, relaxed": 7.3}, "range_in_decades": 0.1}, "250 °C": {"prefactor_THz": 9.4, "log10_of_the_rate_per_second": {"r²SCAN": 9.0, "HSE06": 9.0, "DD-PBE0": 9.0, "HISS": 8.9, "HSE06, relaxed": 8.9}, "range_in_decades": 0.0}, "400 °C": {"prefactor_THz": 9.5, "log10_of_the_rate_per_second": {"r²SCAN": 9.9, "HSE06": 9.9, "DD-PBE0": 9.9, "HISS": 9.8, "HSE06, relaxed": 9.8}, "range_in_decades": 0.0}}}, {"hop": "the vacancy moves", "saddles_on_the_way": 2, "film's_change": {"furthest_move": "O by 2.81 Å", "move_over_0.5_Å": "8 O and 1 Zn", "bonds_broken": "5 In–O, 1 Sn–O and 2 Zn–O", "bonds_made": "6 In–O and 2 Zn–O"}, "saddle": {"its_unstable_mode_moves_most": "O", "moving_O's_metals": "Zn at 2.00 Å (4 O), In at 2.20 Å (5 O), In at 2.42 Å (5 O), In at 2.45 Å (5 O)", "atoms_within_3.5_Å_of_the_moving_O_xyz": "O 0.00 0.00 0.00; Zn -1.26 -1.55 0.03; In -1.49 1.59 -0.27; In 1.48 -1.35 1.36; In 1.74 1.70 0.28; O -0.02 2.28 1.36; O 0.40 -2.68 0.16; O 2.24 0.81 -1.50; In 0.70 0.13 -2.74; O 1.86 0.61 2.24; O -0.93 1.69 -2.30; O -2.37 -1.41 -1.56; Sn 0.00 1.13 3.09; O -3.33 0.73 0.06; O 3.07 -1.53 0.07", "imaginary_wavenumber_cm⁻¹": 68}, "end": {"metals_about_the_emptied_site": "InSnZn"}, "end_over_the_start_eV": {"r²SCAN": 0.29, "HSE06": 0.19, "DD-PBE0": 0.2, "HISS": 0.1, "HSE06, relaxed": 0.2}, "barrier_eV": {"r²SCAN": 0.9, "HSE06": 0.79, "DD-PBE0": 0.79, "HISS": 0.62, "HSE06, relaxed": 0.79}, "barrier's_range_across_methods": {"eV": 0.29, "percent_of_their_mean": 37}, "zero-point_change_eV": 0.03, "rates": {"100 °C": {"prefactor_THz": 6.4, "log10_of_the_rate_per_second": {"r²SCAN": 0.6, "HSE06": 2.1, "DD-PBE0": 2.1, "HISS": 4.5, "HSE06, relaxed": 2.1}, "range_in_decades": 3.9}, "250 °C": {"prefactor_THz": 8.0, "log10_of_the_rate_per_second": {"r²SCAN": 4.2, "HSE06": 5.3, "DD-PBE0": 5.3, "HISS": 7.0, "HSE06, relaxed": 5.3}, "range_in_decades": 2.8}, "400 °C": {"prefactor_THz": 8.8, "log10_of_the_rate_per_second": {"r²SCAN": 6.2, "HSE06": 7.0, "DD-PBE0": 7.0, "HISS": 8.3, "HSE06, relaxed": 7.0}, "range_in_decades": 2.1}}}, {"hop": "the vacancy moves", "saddles_on_the_way": 2, "film's_change": {"furthest_move": "O by 3.05 Å", "move_over_0.5_Å": "10 O and 2 In", "bonds_broken": "10 In–O, 1 Sn–O and 4 Zn–O", "bonds_made": "10 In–O and 3 Zn–O"}, "saddle": {"its_unstable_mode_moves_most": "O", "moving_O's_metals": "Sn at 1.93 Å (5 O), In at 2.17 Å (6 O)", "atoms_within_3.5_Å_of_the_moving_O_xyz": "O 0.00 0.00 0.00; Sn 0.53 0.65 -1.74; In -0.83 -0.69 1.89; O -2.61 -0.09 1.13; O -1.40 0.36 -2.48; In -2.75 0.16 -0.90; O 1.06 -0.66 2.71; O 2.54 0.76 -1.55; In 1.37 1.53 2.34; O -0.75 1.52 2.78; Zn -0.49 3.29 -0.31; O -2.25 2.49 -0.37; Zn -0.79 -2.88 -1.59; O 0.31 2.63 -2.14; Zn 2.41 -1.64 1.76; O -1.08 -2.74 1.79", "imaginary_wavenumber_cm⁻¹": 88}, "end": {"metals_about_the_emptied_site": "In2SnZn"}, "end_over_the_start_eV": {"r²SCAN": 0.6, "HSE06": 0.6, "DD-PBE0": 0.59, "HISS": 0.58, "HSE06, relaxed": 0.62}, "barrier_eV": {"r²SCAN": 0.94, "HSE06": 0.84, "DD-PBE0": 0.84, "HISS": 0.68, "HSE06, relaxed": 0.86}, "barrier's_range_across_methods": {"eV": 0.26, "percent_of_their_mean": 31}, "zero-point_change_eV": 0.0, "rates": {"100 °C": {"prefactor_THz": 62.0, "log10_of_the_rate_per_second": {"r²SCAN": 1.1, "HSE06": 2.5, "DD-PBE0": 2.5, "HISS": 4.6, "HSE06, relaxed": 2.2}, "range_in_decades": 3.5}, "250 °C": {"prefactor_THz": 77.0, "log10_of_the_rate_per_second": {"r²SCAN": 4.9, "HSE06": 5.8, "DD-PBE0": 5.8, "HISS": 7.4, "HSE06, relaxed": 5.6}, "range_in_decades": 2.5}, "400 °C": {"prefactor_THz": 86.0, "log10_of_the_rate_per_second": {"r²SCAN": 6.9, "HSE06": 7.6, "DD-PBE0": 7.7, "HISS": 8.9, "HSE06, relaxed": 7.5}, "range_in_decades": 2.0}}}]}, {"charge": "0", "start": {"vacant_O_site_in_the_perfect_film": {"its_metals_(and_how_many_O_each_has)": "In at 2.08 Å (5 O), Sn at 2.12 Å (6 O), In at 2.24 Å (5 O), In at 2.60 Å (6 O)", "Bader_charge_e": -1.29, "electron's_potential_energy_over_the_mean_at_O_eV": -0.31}, "trapped_electrons": {"of_the_highest_filled_level": "In with 4 O has 19% (and gains 0.57 e), Sn with 5 O has 9% (and gains 0.34 e)", "closest_of_those_metals": "In–Sn at 3.17 Å, against 3.48 in the perfect film"}}, "search": "14 relaxations at neighbouring places, 13 NEBs and 13 saddles", "ionising": "It can give electrons to the conduction band. In r²SCAN the lowest such way found has its top 0.03 eV over the start. That is only an upper bound, and has no rate, since the band lies well over its true edge at this k-point.", "hops": "None with a converged saddle and its electrons trapped all the way was found within about 3.5 eV, which doesn't show that there is none.", "notes": ["The search went on past any minimum in which its electrons stayed on the same two metals, or in the same lone pair of a Sn, Sb or Ge, and counted that as its own site."]}], "note_on_the_runs": "A run of rough relaxations has up to four, with the time of all and the steps of the longest.", "run_times": ["rough r²SCAN relaxations of a search, in our DFT code, 11 runs (144 atoms): 115 to 1,097 s each on 4 vCPUs (AMD EPYC, Intel Xeon).", "rough r²SCAN bands, with their saddles and descents, in our DFT code, 68 runs (144 atoms): 177 to 3,318 s each on 4 vCPUs (AMD EPYC, Intel Xeon).", "r²SCAN saddle search and single point, in our DFT code, 4 runs (144 atoms): 228 to 478 s each on 8 vCPUs (Intel Xeon).", "single points in HSE06, DD-PBE0, HISS, with the search for lower states, in our DFT code, 6 runs (144 atoms): 36 to 65 s each on one H100.", "HSE06 saddle search and single point, in our DFT code, 3 runs (144 atoms): 28 to 31 s each on one H100.", "r²SCAN relaxation and single point, in our DFT code, 3 runs (144 atoms): 338 to 436 s each on 8 vCPUs (Intel Xeon).", "HSE06 relaxation and single point, in our DFT code, 3 runs (144 atoms): 19 to 32 s each on one H100.", "the whole cell's rough r²SCAN force constants, by finite differences, in our DFT code, 4 runs (144 atoms): 142 to 223 s each on one H100."]}